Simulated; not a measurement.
{"reaction": "HN(CH3)2 + Si(O)(OSiH3)2 → Si(OH)(OSiH3)2(N(CH3)2)", "site": "Si(O)(OSiH3)2 stands for a silanone, which is an Si=O. The surface is silica.", "what": "Addition across Si=O. It breaks H–N, and makes H–O and Si–N.", "about": "In area-selective deposition, unwanted growth often starts at a few sites or flaws of the surface that should stay bare. This is one first reaction at such a site, of a precursor, a fragment of one, an inhibitor, a co-reactant or a by-product. The second reactant is a small molecule that stands for one site of a surface, and its other groups only cap the bonds that would go on into the solid. It's free in the gas, so it lacks the solid's stiffness, crowding and neighbouring sites, and a cap that bends round and binds can set a value or a trend. Each molecule is taken as a monomer, though some dimerise, as many of Al's do. The entropies and rates are those of two free molecules, so they don't give a chance of sticking to a surface. The reaction was listed by rule, so the same pair may react faster in another way, and its molecules may never have been made. A complex may be held by a cap, and needn't be the lowest. Formulas show which atoms were joined at the start, and no multiple bonds.", "method": {"program": "PySCF 2.15.1, in Gaussian basis sets with density fitting. Elements beyond Kr have scalar-relativistic core potentials, and lighter ones no relativity.", "search": "The learned potential OrbMol-v2 searched each molecule's shapes, conformers and spins. It sought the path from random guesses with the bonds half made, and by drawing the free molecules together, and followed each saddle down on both sides. Isomers of one complex are taken to interconvert freely.", "structures": "The lowest few forms of each molecule and the lowest path's saddles were relaxed in ωB97X-D3(BJ), in def2-TZVP with def2-SVP on C and H. So were that path's intermediates, and the reactants' complex and the deepest one where the potential binds them by over 34 kJ/mol, in one whole spin. That functional also gave the harmonic vibrations (by finite differences), the dipoles, the Mayer bond orders and the Hirshfeld charges, whose free atoms are spherical, spin-restricted Hartree–Fock ones.", "energies": "Single points on those structures in def2-TZVPD, with no counterpoise correction. ωB97M-V is the main method, and each molecule has the spin that is lowest in it. Open shells are unrestricted, and so is a singlet saddle, pair's complex or molecule with a partly filled d shell, where ωB97X-D3(BJ) finds that lower. Those states were tested for stability only in that functional, from which the others start. The d⁰ molecules of Cr, Ru and Os were tested too, unless a doubt says otherwise, but are taken as open shells only where all four functionals prefer that by 8 kJ/mol or more, since exact exchange favours it. Other singlet molecules are restricted and untested. r²SCAN has no exact exchange, and usually puts barriers too low. Spin–orbit coupling is left out, but for the levels of free O, OH and halogen atoms, which are from separate first-order PBE0 runs in our DFT code.", "CCSD(T)": "On restricted Hartree–Fock orbitals with a frozen core, in def2-TZVPP, plus MP2's change on going to def2-QZVPP. It isn't extrapolated to a complete basis. Transition metals' outer s and p shells, and the d shells of Ga to Br and In to I, are correlated in these valence bases with no counterpoise correction, which overbinds their saddles and complexes (by up to 26 kJ/mol, or 39%, in a few tests in MP2).", "thermal_terms": "Ideal gases at 1 bar, of rigid rotors with unscaled harmonic vibrations, each in one conformer. The entropy of modes under about 100 cm⁻¹ is damped by Grimme's formula. All the methods share these terms.", "rates": "Transition-state theory from the free reactants over each saddle, with Eckart's tunnelling. That is in series with their meeting, as hard spheres 5 Å across, and with the products' parting, by detailed balance with such a meeting (or for a single product, with its falling apart at kT/h). They're forward rates, in the limit of high pressure, with any complex in a steady state. An error of 10 kJ/mol changes one eightfold at 300 °C. The shared entropies' error can be tenfold too, and isn't in the spread."}, "known_errors": ["Against measurements on small molecules, ωB97M-V missed three of our five marks. Its reaction enthalpies are off by 7 kJ/mol on average (8%) in 27 cases with no transition metal, which passed, and by 20 (24%) in 14 with one, which missed. Its 16 rates of abstraction are off threefold on average, which passed. Its 12 other rates are off twentyfold, and their changes between like cases by 106%, which missed. The worst are its only two of transition metals: Ti(NMe2)4 with NH3 is ten million times too slow, for no known reason, and Fe(CO)4 with H2, which changes spin, 20,000 times too fast. Its 20 activation energies are off by 7 kJ/mol (42%), which missed. In that order CCSD(T), which lacks that Ti case, is off by 6%, 16%, elevenfold, eightfold and 21%. Four more cases have no calculated rate. Nearly all the rates are of silanes and germanes, and none is of Mo, W, Ru, Rh or Ir, nor of an exchange between centres, a silylation, an addition to an oxo or a transfer of O.", "In 47 random cases with a rate, most of them small, a separate search from other random starts gave one over ten times higher in 1 (2%), by 300,000 times, and over ten times lower in 2.", "DFT refines only the potential's lowest saddle for a stage, unless that fails. ", "No site's model was checked against a measurement on a surface. So a small difference between two sites may be chance."], "molecules": {"HN(CH3)2": {"spin": "singlet", "reacting_bonds": ["H–N 1.01 Å, order 0.98"], "dipole_D": 1.07, "symmetry_number": 1}, "Si(O)(OSiH3)2": {"spin": "singlet", "dipole_D": 2.97, "symmetry_number": 2}, "Si(OH)(OSiH3)2(N(CH3)2)": {"spin": "singlet", "reacting_bonds": ["H–O 0.96 Å, order 0.93", "Si–N 1.69 Å, order 1.22"], "charges_e": ["Si +0.56"], "dipole_D": 1.75, "symmetry_number": 1}}, "the_parted_bond_in_the_product": "H–N 2.97 Å, order 0.00", "reaction_enthalpy_at_298_K_kJ_mol": {"ωB97M-V": -259.4, "PW6B95-D3(BJ)": -253.4, "PBE0-D3(BJ)": -261.5, "r²SCAN-D4": -254.8, "CCSD(T)": -258.4, "range": "8.1 kJ/mol, 3% of their mean size", "signs": "agree"}, "of_which_zero_point_kJ_mol": 4.0, "reaction_entropy_at_298_K_J_mol_K": -164.8, "ωB97M-V_reaction_free_energy_at_1_bar_kJ_mol": {"100 °C": -197.5, "200 °C": -180.8, "300 °C": -164.4, "400 °C": -148.1}, "paths": [{"whole_spin": "singlet", "tries": 88, "path": "The lowest found. A lower one may exist.", "stages": [{"no_barrier": "On the potential the free reactants can fall together into the product with no barrier. ωB97X-D3(BJ) single points at 20 places on that approach, from +2 to -268 kJ/mol over those molecules in their lowest spins, show none over 4 kJ/mol, though one between two of them wouldn't show, and that functional and basis tend to bind more than ωB97M-V does."}], "lowest_complexes_found": [{"what": "the reactants' complex", "enthalpy_over_the_free_reactants_at_298_K_kJ_mol": {"ωB97M-V": -170.2, "PW6B95-D3(BJ)": -163.7, "PBE0-D3(BJ)": -171.0, "r²SCAN-D4": -170.6, "range": "7.3 kJ/mol, 4% of their mean size", "signs": "agree"}, "entropy_at_298_K_J_mol_K": -179.1, "parting": ["H–N 1.02 Å, order 0.93"], "forming": ["H–O 2.91 Å, order 0.00", "Si–N 1.91 Å, order 0.70"], "charge_on_the_first_reactants_atoms_e": 0.45}]}], "rates": {"no_saddle": "The methods enter only by the reaction's free energy, so their agreement says nothing of the rate's error.", "°C": [100, 200, 300, 400], "log10_rate_constant_cm3_per_molecule_and_s": {"hard spheres": [-9.4, -9.4, -9.3, -9.3]}, "ωB97M-V_log10_chance_per_collision": [0.0, 0.0, 0.0, 0.0], "ωB97M-V_limited_at_300_°C_by": "the reactants' meeting, so this is only a ceiling, and the need to line up can make the real rate far lower"}, "run_times": ["search over shapes, conformers and spins, with the learned potential OrbMol-v2, 3 runs (10 to 22 atoms): 25 to 174 s each on 4 vCPUs (AMD EPYC).", "ωB97X-D3(BJ) relaxations and vibrations, and single points in four functionals, in PySCF (10 atoms): 95 s on 4 vCPUs (AMD EPYC).", "ωB97X-D3(BJ) relaxations and vibrations, and single points in four functionals, in PySCF (12 atoms): 532 s on 8 vCPUs (AMD EPYC).", "ωB97X-D3(BJ) relaxations and vibrations, and single points in four functionals, in PySCF (22 atoms): 1,248 s on 16 vCPUs (AMD EPYC).", "search for a reaction's path, with the learned potential OrbMol-v2 (22 atoms): 624 s on 16 vCPUs (AMD EPYC).", "ωB97X-D3(BJ) single points along a path, in PySCF (22 atoms): 365 s on 16 vCPUs (AMD EPYC).", "ωB97X-D3(BJ) relaxation of a complex, its vibrations, and single points in four functionals, in PySCF (22 atoms): 1,343 s on 16 vCPUs (AMD EPYC).", "CCSD(T) in a triple-zeta basis, and MP2 in that and a quadruple-zeta one, in PySCF (10 atoms): 91 s on 4 vCPUs (AMD EPYC).", "CCSD(T) in a triple-zeta basis, and MP2 in that and a quadruple-zeta one, in PySCF (12 atoms): 956 s on 16 vCPUs (AMD EPYC).", "CCSD(T) in a triple-zeta basis, and MP2 in that and a quadruple-zeta one, in PySCF (22 atoms): 5,296 s on 32 vCPUs (AMD EPYC)."]}